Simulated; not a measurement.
{"series": "In clusters on bare β-Mo₂N(001)", "what_changes": "the number of atoms", "about": "These values are gathered from the members' own records, and the series may have further members that aren't given here. A pair of members is compared in the methods that have both. The methods disagree on it if two put it in opposite orders, each by more than any stated margin, and it's otherwise too close to tell if one is within that margin. Signs are counted likewise. A percentage is null where the mean size is within the margin. Agreement between methods doesn't show that they're right.", "quantities": [{"quantity": "binding of the last atom, against a lone adatom, in eV", "methods_and_checks": ["Slab DFT in our DFT code, on the lowest flat and heaped clusters that a search with learned potentials and DFT found. Each semilocal method relaxed those, and any hybrid's or VASP's values are single points. A positive binding is a gain. One that breaks or much stretches a bond of the slab counts as reacted, and is used only where no other was found, or where most clusters react. A cluster is heaped if an atom sits on top of others, or stands over 1.2 Å above one and clearly further from the slab, so an upright one counts. Any other is called flat, and can be tilted, puckered or even three-dimensional. Either may be a saddle. This method missed our own marks against measurements. In r²SCAN+rVV10, dimers' binding on metals had a median error of 47% (0.09 eV; always guessing the measured median gives 34%), too strong in 6 of 14, with the right sign in 10 of 11 changes over 0.1 eV. Lone atoms' binding, nearly all on metals, had a median error of 26% (0.53 eV; always guessing the measured median gives 15%), too strong in 21 of 26, with the right sign in 48 of 62 changes over 0.1 eV. Whether the flat cluster of six is the lower gave the observed wetting in 50 of 59 pairs, and wrongly said 'wets' in 9 and 'does not wet' in 0, while guessing that metals alone are wetted gets 50. No nitride, silica or passivated face was among these. The search can miss a form's lowest cluster, and the slab, its mesh or a sheet's cell can be too small. A search of twice the effort from another seed, on 25 random pairs whose surface mostly stays intact, ended over 0.1 eV lower for 8 of 129 structures and as much higher for 1 (by at most 1.2 eV, or 11% of that one's binding against free atoms). It found 6 forms that the first hadn't, and missed 3. With a denser mesh (and a metal one layer thicker) or a wider sheet, the binding per atom of 12 clusters of four against free atoms moved by at most 0.09 eV (2%). Heaped less flat moved by at most 0.11 eV (10% of its mean size), but for one case whose new search missed the lowest heap, by 2.0 eV."], "members": [{"member": "2 atoms", "note": "Its own record lists doubts.", "PBEsol": -0.14, "r²SCAN+rVV10": 0.01, "RPBE": -0.01}, {"member": "3 atoms", "note": "Its own record lists doubts.", "PBEsol": 0.34, "r²SCAN+rVV10": 0.38, "RPBE": 0.29}, {"member": "4 atoms", "note": "Its own record lists doubts.", "PBEsol": 0.18, "r²SCAN+rVV10": 0.19, "RPBE": 0.18}, {"member": "5 atoms", "note": "Its own record lists doubts.", "PBEsol": 0.13, "r²SCAN+rVV10": 0.17, "RPBE": 0.11}, {"member": "6 atoms", "note": "Its own record lists doubts.", "PBEsol": -0.04, "r²SCAN+rVV10": 0.03, "RPBE": 0.12}], "agreement": {"margin": 0.05, "all methods": {"on_each_member's_sign": {"agree": 3, "disagree": 0, "too_close_to_tell": 2}, "on_each_pair's_order": {"agree": 7, "disagree": 0, "too_close_to_tell": 3}}, "r²SCAN+rVV10 against PBEsol": {"on_each_member's_sign": {"agree": 3, "disagree": 0, "too_close_to_tell": 2}, "on_each_pair's_order": {"agree": 8, "disagree": 0, "too_close_to_tell": 2}, "mean_difference": 0.062, "mean_absolute_difference_as_percent_of_the_mean_size": 37.3, "mean_absolute_difference_in_changes_between_members_as_percent_of_their_mean_size": 26.3}, "RPBE against PBEsol": {"on_each_member's_sign": {"agree": 3, "disagree": 0, "too_close_to_tell": 2}, "on_each_pair's_order": {"agree": 8, "disagree": 0, "too_close_to_tell": 2}, "mean_difference": 0.044, "mean_absolute_difference_as_percent_of_the_mean_size": 43.4, "mean_absolute_difference_in_changes_between_members_as_percent_of_their_mean_size": 48.3}}}, {"quantity": "heaped less flat, for the whole cluster (positive if flat is lower), in eV", "methods_and_checks": ["Slab DFT in our DFT code, on the lowest flat and heaped clusters that a search with learned potentials and DFT found. Each semilocal method relaxed those, and any hybrid's or VASP's values are single points. A positive binding is a gain. One that breaks or much stretches a bond of the slab counts as reacted, and is used only where no other was found, or where most clusters react. A cluster is heaped if an atom sits on top of others, or stands over 1.2 Å above one and clearly further from the slab, so an upright one counts. Any other is called flat, and can be tilted, puckered or even three-dimensional. Either may be a saddle. This method missed our own marks against measurements. In r²SCAN+rVV10, dimers' binding on metals had a median error of 47% (0.09 eV; always guessing the measured median gives 34%), too strong in 6 of 14, with the right sign in 10 of 11 changes over 0.1 eV. Lone atoms' binding, nearly all on metals, had a median error of 26% (0.53 eV; always guessing the measured median gives 15%), too strong in 21 of 26, with the right sign in 48 of 62 changes over 0.1 eV. Whether the flat cluster of six is the lower gave the observed wetting in 50 of 59 pairs, and wrongly said 'wets' in 9 and 'does not wet' in 0, while guessing that metals alone are wetted gets 50. No nitride, silica or passivated face was among these. The search can miss a form's lowest cluster, and the slab, its mesh or a sheet's cell can be too small. A search of twice the effort from another seed, on 25 random pairs whose surface mostly stays intact, ended over 0.1 eV lower for 8 of 129 structures and as much higher for 1 (by at most 1.2 eV, or 11% of that one's binding against free atoms). It found 6 forms that the first hadn't, and missed 3. With a denser mesh (and a metal one layer thicker) or a wider sheet, the binding per atom of 12 clusters of four against free atoms moved by at most 0.09 eV (2%). Heaped less flat moved by at most 0.11 eV (10% of its mean size), but for one case whose new search missed the lowest heap, by 2.0 eV."], "members": [{"member": "3 atoms", "note": "Its own record lists doubts.", "PBEsol": 0.75, "r²SCAN+rVV10": 0.86, "RPBE": 0.4}, {"member": "4 atoms", "note": "Its own record lists doubts.", "PBEsol": 0.71, "r²SCAN+rVV10": 0.72, "RPBE": 0.36}, {"member": "5 atoms", "note": "Its own record lists doubts.", "PBEsol": 0.58, "r²SCAN+rVV10": 0.6, "RPBE": 0.22}, {"member": "6 atoms", "note": "Its own record lists doubts.", "PBEsol": 0.45, "r²SCAN+rVV10": 0.52, "RPBE": 0.33}], "agreement": {"margin": 0.05, "all methods": {"on_each_member's_sign": {"agree": 4, "disagree": 0}, "on_each_pair's_order": {"agree": 3, "disagree": 1, "too_close_to_tell": 2}}, "r²SCAN+rVV10 against PBEsol": {"on_each_member's_sign": {"agree": 4, "disagree": 0}, "on_each_pair's_order": {"agree": 5, "disagree": 0, "too_close_to_tell": 1}, "mean_difference": 0.0525, "mean_absolute_difference_as_percent_of_the_mean_size": 8.4, "mean_absolute_difference_in_changes_between_members_as_percent_of_their_mean_size": 34.0}, "RPBE against PBEsol": {"on_each_member's_sign": {"agree": 4, "disagree": 0}, "on_each_pair's_order": {"agree": 3, "disagree": 1, "too_close_to_tell": 2}, "mean_difference": -0.295, "mean_absolute_difference_as_percent_of_the_mean_size": 47.4, "mean_absolute_difference_in_changes_between_members_as_percent_of_their_mean_size": 69.9}}}]}